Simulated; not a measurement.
{"property": "segregation of a dopant, solute or vacancy to a planar fault", "host": "NiAl", "host_structure": "B2", "fault": "antiphase boundary on (1 1 2), with a shift of 1/2[1 1 -1]", "guest": "Ga on a site of Al", "series": ["Guests on sites of Al at the antiphase boundary on (1 1 2), with a shift of 1/2[1 1 -1] in B2 NiAl"], "definition": "A segregation energy is that of the cell with the guest at a site, less that with it at the reference, 12.3 Å from the fault's middle. A negative one means that the fault binds the guest.", "method": "r²SCAN, with plane waves and PAW, in a fixed periodic cell of 168 sites, in which the faults lie 25 Å apart and the guest 8.1 Å from its images. The learned potential PET-MAD, which knows no charge, relaxed 15 starts, with the guest or its neighbours pushed off each site. r²SCAN relaxed every atom, from each ideal site, keeping each start's symmetry. The plane waves faded out smoothly about a cutoff of 480 eV, with Gaussian smearing of 0.2 eV, and energies are taken to zero width. It was relaxed on 3×3×1 k-points, and its energy is on 9×7×2. The DFT code's search for lower electronic states ran on each final structure, on the coarser mesh, and included magnetic ones. PBEsol and RPBE repeated the main sites as single points on r²SCAN's structures, at 360 and 360 eV. The structures were scaled by 0.999 for PBEsol and 1.018 for RPBE, which brings the pure host to that functional's own volume. There is no spin–orbit coupling, and no vibration or temperature. Neighbours are listed out to 3.03 Å, or to 1.22 times the nearest one's distance if that is more.", "known_errors": "These segregation energies haven't been checked against measurements. Wider or longer cells, or denser k-meshes, moved the energies of ten substitutional solutes in nonmagnetic elemental metals by 0.005 eV (5%) on average, and at most by 0.02. Larger cells weren't tried in compounds. A search with three times the starts and no symmetry changed one of 13 cases drawn at random, none of them an interstitial, by over 0.01 eV. That was Ni in TiN, by 0.06, which can leave its site in several directions. A metal's expansion is an estimate, corrected by the finer mesh's stress and a guessed stiffness, and can differ by 0.05 Å from its relaxed structure's.", "segregation_energy_on_the_site_nearest_the_fault's_middle_eV": {"r2SCAN": -0.13, "PBEsol": -0.133, "RPBE": -0.138}, "agreement": "The methods agree on the sign. They span 0.008, or 6% of their mean size.", "sites": [{"height_ang": -0.64, "segregation_energy_eV": {"r2SCAN": -0.13, "PBEsol": -0.133, "RPBE": -0.138}, "r2SCAN": {"without_the_guest": {"neighbours_ang": "2 Ni at 2.422, 1 Ni at 2.462, 1 Ni at 2.471, 1 Ni at 2.496, 1 Al at 2.655, 2 Al at 2.712, 2 Ni at 2.738, 1 Al at 2.740, 2 Al at 3.000", "bader_charge_e": 1.58}, "neighbours_ang": "2 Ni at 2.419, 2 Ni at 2.480, 1 Ni at 2.487, 1 Al at 2.631, 2 Al at 2.708, 1 Al at 2.728, 2 Ni at 2.750", "move_off_the_site_ang": 0.04, "bader_charge_e": -0.12, "segregation_on_the_coarser_mesh_eV": -0.126}}, {"height_ang": -1.78, "segregation_energy_eV": {"r2SCAN": -0.081, "PBEsol": -0.083, "RPBE": -0.085}, "r2SCAN": {"without_the_guest": {"neighbours_ang": "1 Ni at 2.448, 3 Ni at 2.457, 2 Ni at 2.483, 1 Ni at 2.513, 1 Al at 2.655, 2 Al at 2.797, 1 Al at 2.883, 1 Ni at 2.982, 2 Al at 3.000", "bader_charge_e": 1.8}, "neighbours_ang": "1 Ni at 2.443, 2 Ni at 2.455, 1 Ni at 2.461, 2 Ni at 2.484, 1 Ni at 2.517, 1 Al at 2.640, 2 Al at 2.800, 1 Al at 2.889, 2 Al at 3.019, 1 Ni at 3.020", "move_off_the_site_ang": 0.01, "bader_charge_e": 0.05, "segregation_on_the_coarser_mesh_eV": -0.078}}, {"height_ang": -2.92, "segregation_energy_eV": {"r2SCAN": -0.002}, "r2SCAN": {"without_the_guest": {"neighbours_ang": "1 Ni at 2.468, 4 Ni at 2.478, 2 Ni at 2.495, 1 Ni at 2.602, 1 Al at 2.740, 2 Al at 2.797, 1 Al at 2.849, 2 Al at 2.888", "bader_charge_e": 1.93}, "neighbours_ang": "1 Ni at 2.469, 2 Ni at 2.477, 2 Ni at 2.483, 1 Ni at 2.499, 1 Ni at 2.507, 1 Ni at 2.607, 1 Al at 2.734, 2 Al at 2.797, 1 Al at 2.861, 2 Al at 2.906", "move_off_the_site_ang": 0.01, "bader_charge_e": 0.13, "segregation_on_the_coarser_mesh_eV": -0.001}}, {"height_ang": -11.12, "segregation_energy_eV": {"r2SCAN": -0.001}, "r2SCAN": {"without_the_guest": {"neighbours_ang": "8 Ni at 2.481, 6 Al at 2.863", "bader_charge_e": 1.94}, "neighbours_ang": "7 Ni at 2.481, 1 Ni at 2.485, 6 Al at 2.873", "move_off_the_site_ang": 0.0, "bader_charge_e": 0.18, "segregation_on_the_coarser_mesh_eV": 0.0}}, {"height_ang": -12.29, "role": "the reference", "stands_at_eV": 0.0, "r2SCAN": {"without_the_guest": {"neighbours_ang": "8 Ni at 2.481, 6 Al at 2.863", "bader_charge_e": 1.94}, "neighbours_ang": "8 Ni at 2.482, 6 Al at 2.873", "move_off_the_site_ang": 0.0, "bader_charge_e": 0.18}}], "relaxation_volume_at_the_reference_from_the_cell's_pressure_r2SCAN_ang3": 0.3, "clean_fault_r2SCAN": {"energy_mJ_per_m2": 826, "expansion_along_the_normal_ang": 0.14, "volume_for_each_site_ang3": 11.81}, "perfect_crystal_r2SCAN": {"space_group": "Pm-3m (221)", "unstrained_cell_to_which_the_indices_refer": {"a_ang": 2.864, "b_ang": 2.864, "c_ang": 2.864, "alpha": 90.0, "beta": 90.0, "gamma": 90.0}, "bulk_modulus_at_fixed_shape_and_sites_GPa": 176}, "structures_r2SCAN": {"about": "The atoms are those nearest the guest, in Å from it, with z along the fault's normal.", "cell_ang": [[8.1, 0.0, 0.0], [0.0, 9.921, 0.0], [-2.025, -2.5, 24.695]], "at_a_height_of_-0.64_ang": ["Ga 0.000 0.000 0.000", "Ni 2.033 -0.580 -1.176", "Ni -2.032 -0.580 -1.176", "Ni 0.000 1.018 -2.260", "Ni 0.000 2.478 0.117", "Ni 0.000 -2.484 0.124", "Al 0.000 -0.699 2.537", "Al 2.007 1.169 1.392", "Al -2.007 1.169 1.392", "Al 0.001 -1.480 -2.292", "Ni -2.043 -1.311 1.292", "Ni 2.044 -1.311 1.292", "Al -2.032 1.937 -1.156", "Al 2.034 1.937 -1.156", "Ni 0.000 1.829 2.596", "Al -2.025 -3.034 -1.150", "Al 2.026 -3.033 -1.150", "Al -2.025 0.214 -3.465", "Al 2.025 0.213 -3.464", "Al -4.050 0.032 0.007", "Ni 0.000 -3.144 2.578", "Al 0.001 3.483 -2.290", "Ni 2.021 0.201 3.650", "Ni -2.020 0.201 3.650", "Ni 2.020 3.661 1.279", "Ni -2.020 3.661 1.279", "Al -2.020 -3.792 1.396", "Al 2.020 -3.792 1.396", "Ni 0.000 -3.946 -2.256"], "at_the_reference": ["Ga 0.000 0.000 0.000", "Ni 0.000 0.829 -2.339", "Ni 0.000 2.482 0.000", "Ni 0.000 -2.482 0.000", "Ni 0.000 -0.829 2.339", "Ni -2.026 0.828 1.173", "Ni -2.026 -0.828 -1.173", "Ni 2.026 0.828 1.173", "Ni 2.026 -0.828 -1.173", "Al 0.000 -1.657 -2.345", "Al 0.000 1.657 2.345", "Al -2.031 -1.659 1.172", "Al -2.031 1.659 -1.172", "Al 2.031 -1.659 1.172", "Al 2.031 1.659 -1.172", "Al -2.025 -0.003 3.508", "Al -2.025 3.307 1.168", "Al -2.025 -3.307 -1.168", "Al 2.025 0.003 -3.508", "Al 4.050 0.000 0.000", "Al 2.025 3.307 1.168", "Al 2.025 -3.307 -1.168", "Al -2.026 0.003 -3.508", "Al 2.026 -0.003 3.508", "Al 0.000 3.309 -2.338", "Al 0.000 -3.309 2.338"]}, "run_times": ["r²SCAN relaxation of the perfect crystal, in the DFT code (2 atoms): 16 s on 8 vCPUs (AMD EPYC).", "a search of a boundary's structures on the learned potential PET-MAD (42 atoms): 54 s on 16 vCPUs (AMD EPYC).", "r²SCAN relaxation of a fault, with single points of it and of the perfect crystal, in the DFT code (42 atoms): 952 s on 16 vCPUs (AMD EPYC).", "a search of a guest's sites and forms on the learned potential PET-MAD (168 atoms): 64 s on 16 vCPUs (AMD EPYC).", "r²SCAN runs of the wide cell without a guest, in the DFT code, 2 runs (168 atoms): 802 to 805 s each on 16 vCPUs (Intel Xeon, Intel Xeon 6975P-C).", "r²SCAN relaxation and single point of a guest at one site, in the DFT code, 5 runs (168 atoms): 666 to 2,147 s each on 32 vCPUs (AMD EPYC, AMD EPYC 9755, Intel Xeon).", "PBEsol search for the perfect crystal's volume, in the DFT code (2 atoms): 5 s on 8 vCPUs (AMD EPYC).", "PBEsol single points on r²SCAN's structures, in the DFT code, 3 runs (168 atoms): 695 to 2,450 s each on 16 vCPUs (Intel Xeon 6975P-C, Intel Xeon Platinum 8124M).", "RPBE search for the perfect crystal's volume, in the DFT code (2 atoms): 7 s on 8 vCPUs (AMD EPYC).", "RPBE single points on r²SCAN's structures, in the DFT code (168 atoms): 470 s on 16 vCPUs (Intel Xeon).", "RPBE single points on r²SCAN's structures, in the DFT code, 2 runs (168 atoms): 761 to 810 s each on 32 vCPUs (AMD EPYC 9755)."]}